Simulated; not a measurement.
{"formula": "LaPd7O12", "space_group": "Im-3", "property": "Bader charges", "method": {"name": "r²SCAN, with Bader's analysis of the density", "program": "our DFT code", "known_error": "In our tests on over 100 crystals, our DFT code's and VASP's mean charges of an element differed by 0.01 e in the median, and by about 0.3 e at most, in perchlorates, where our DFT code's match a calculation with all the electrons."}, "notes": ["Sites are numbered by element in the order of the structure's list, and are given only where an element's atoms differ by 0.05 e or more.", "A Bader charge is not an oxidation state: in a salt it's usually smaller, and in an alloy it also counts how the atoms share the space.", "Our own script averages the atoms' charges, and gives any maximum of the density on a bond between two like atoms of a non-metal or metalloid to those atoms.", "Electrons between the atoms, as in an electride, count as an atom's unless the density has a maximum there.", "The remaining notes are on the crystal's structure and ground state.", "Without a U, r²SCAN can turn an insulating oxide or halide with moments into a metal.", "r²SCAN can give a metal moments that are too large, or that the real one lacks, and can choose the wrong order."], "caution": "The crystal's structure or ground state is in some doubt; see the notes after the results.", "structure": {"cell": {"a": 7.651}, "sites": [["La", "2a", 0, 0, 0], ["Pd", "6b", 0, 0.5, 0.5], ["Pd", "8c", 0.25, 0.25, 0.25], ["O", "24g", 0, 0.1675, 0.2996]], "relaxed_in": "r²SCAN", "starting_structure": "a guess, made by putting other elements into another crystal's structure, and relaxing or resizing it with learned potentials"}, "values": {"mean_charges_e": {"La": 2.2, "Pd": 1.26, "O": -0.92}, "charges_of_unlike_sites_e": {"Pd1": 1.07, "Pd2": 1.39}, "mean_basin_volumes_Å3": {"La": 15.8, "Pd": 12.6, "O": 10.0}}, "ground_state": {"method": "r²SCAN", "program": "our DFT code", "energy_above_hull_meV_per_atom": 6, "magnetic_order": "ferromagnetic", "kind_of_order_is_decided_in_this_method": false}, "notes_on_the_results": {"notes": ["The remaining notes are on the crystal's structure and ground state.", "The magnetic order is undecided, since the lowest states are too close to rank with confidence.", "The Pd ions lie on a symmetry axis and, by a rough count from the net moment, may have their d level partly filled. Uniform strains that split it led to no clearly lower state, but no run started from a Jahn–Teller distortion that alternates from ion to ion. So r²SCAN could have missed a gap that needs such a distortion, or an order of the orbitals or charges."]}, "run_times": {"this_property": ["Our DFT code, r²SCAN single point with Bader charges (20 atoms, 8×8×8 k-mesh, spin-polarised): 41 s on 16 vCPUs (Intel Xeon)."]}}